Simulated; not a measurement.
{"material": "P6₃/mmc Hf(10-11) on P-43m Cu₃NbSe₄(110)", "family": "metals on semiconductors and insulators", "design": {"substrate": "Cu3NbSe4", "film": "Hf", "fit": 1}, "method": "One abrupt interface between two stoichiometric slabs in vacuum, at 0 K, with the film strained to the substrate. Indices are on the axes of each space group's standard setting. Each crystal was relaxed beforehand in r²SCAN+rVV10 in VASP. The learned potential PET-MAD ranked its faces and endings, and with D3 chose the arrangement, and but for magnetic metals and some other magnets set the film's thinning and inner displacements and each slab's far face, which DFT holds as they are. r²SCAN+rVV10 in our DFT code (PAW, 480 eV, dipole correction) relaxed up to 6 Å on each side of the interface, and the same atoms of each slab alone, for up to three pairs of endings. The values are those of the pair with the highest work of separation less the cost of its two cuts, which is the potential's less what the bare slabs gain in DFT. Band edges are those of the unstrained bulk crystals in HSE06, plus any spin–orbit shift from r²SCAN in VASP, lined up by the atoms' potentials in each slab's middle, and followed to the interface along any field there.", "check_against_measurements": {"summary": "The barriers were compared with published measurements on 249 pairs, whatever face was measured and with a pair's two barriers related by its measured gap, and were 0.45 eV off for electrons and 0.53 for holes (root mean square), with the largest misses on wide gaps. Their differences between two substrates under one metal beat predicting none, though for electrons only narrowly without the gaps of over 5 eV, but those between two metals on one substrate didn't: they were 0.44 eV off against 0.38, though 70% of those measured at 0.2 eV or more had the right sign. The works were compared with those of 62 pairs, mostly from liquid drops on ceramics or glass and then raised by 28% (the median by which the solid metals' calculated surface energies exceed their liquids' measured surface tensions), and were 0.76 J/m² too high on average, most of all on nitrides, SiC and diamond, and their differences were worse than predicting none (1.04 against 0.54 J/m²). The dipole is unchecked. Where two metals' barriers were calculated to differ by 0.65 eV or more, the measured difference was typically a third of that, so a ranking of metals is the calculation's, and may not hold in real contacts. The 25 electron barriers that were calculated at 0.6 eV or less, with 1.5 eV or more for holes, were 0.5 eV too low on average. About a fifth of the library was added after this comparison: most of its magnets, ordered alloys and semimetals, every crystal of over 24 atoms, and those with Pr, Nd or a noble gas. Eleven electron barriers with those metals, seven of them Cr's, were then 0.77 eV off, or 0.43 without Cr on BN, which was 2.2 eV too low. Three more were stopped unfinished.", "properties": {"electron barrier": {"bar": "missed, with an error in a change of substrate of 0.63 eV, against a bar of 0.40 and 1.31 for predicting no change", "least_change_taken_as_resolved": "0.65 eV"}, "hole barrier": {"bar": "missed, with an error in a change of substrate of 0.80 eV, against a bar of 0.40 and 1.71 for predicting no change", "least_change_taken_as_resolved": "0.8 eV"}}, "failed": {"a barrier's change between two metals on one substrate": "an error of 0.44 eV, against a bar of 0.40 and 0.38 for predicting no change", "work of separation": "an error in a change of 1.04 J/m², against a bar of 0.45 and 0.54 for predicting no change"}}, "known_limit": "Against measurements of liquid metals on crystals with a gap, this method's works of separation did worse than predicting no change. They are those of ideal, clean faces, and can be many times the measured ones, above all on diamond, SiC and nitrides.", "warnings": ["Nothing tests how far the two crystals would react in time, or whether this interface could be grown. Other faces, endings or oxygen contents can give very different values."], "caution": "Some of these results are doubtful; see the notes after them.", "substrate": {"formula": "Cu3NbSe4", "space_group": "P-43m", "lattice_lengths_A": [5.622, 5.622, 5.622], "face": "(110)", "cells_in_the_ending": 1, "outer_planes_before_relaxing": "CuSe, CuNbSe₂ at 2.0 Å (the cut goes through a plane of Cu₂Se₂, and leaves it partly filled, with CuSe)", "on_the_relaxed_bare_face": "each element's outermost atom lies at a depth of 0.0 Å for Se, 1.8 Å for Nb and 2.0 Å for Cu", "hse06_gap_eV": 2.15, "r2scan_rvv10_gap_without_spin_orbit_coupling_eV": 1.51, "spin_orbit_coupling_included": true, "bare_ionisation_energy_eV": 6.81, "bare_electron_affinity_eV": 4.66}, "film": {"formula": "Hf", "space_group": "P6_3/mmc", "lattice_lengths_A": [3.183, 3.183, 5.022], "face": "(10-11)", "cells_in_the_ending": 1, "outer_planes_before_relaxing": "Hf, Hf at 0.4 Å, Hf at 2.4 Å, Hf at 2.8 Å", "note": "The lattice lengths are the unstrained crystal's, and the bare levels the strained film's.", "bare_work_function_eV": 4.08}, "fit": "5 cells of Hf(10-11) on 2 of Cu₃NbSe₄(110), with [1-543] along [1-11], in 89.4 Å² and 146 atoms; the film is strained by −0.1% and −1.9% in the plane and +0.8% along its normal", "values": {"electron_barrier_eV": 0.82, "hole_barrier_eV": 1.32, "work_of_separation_J_per_m2": 2.46, "shortest_distance_across_A": 2.57, "interface_dipole_eV": -1.41}, "standard_errors": {}, "definitions": {"electron_barrier_eV": "The substrate's conduction edge less the Fermi level.", "hole_barrier_eV": "The Fermi level less the substrate's valence edge.", "work_of_separation_J_per_m2": "The energy to part the interface into two relaxed slabs, with the film still strained.", "shortest_distance_across_A": "The shortest distance between an atom of the substrate and one of the film.", "interface_dipole_eV": "How far joining raises the film's levels against the substrate's, from where a common vacuum level puts them."}, "search": ["the learned potential PET-MAD, with D3's dispersion, relaxed 32 placings, and has a work of separation of 2.64 J/m² for this one", "Cu₃NbSe₄ ends, before relaxing and in one cell of its face, in CuSe, CuNbSe₂ at 2.0 Å (the cut goes through a plane of Cu₂Se₂, and leaves it partly filled, with CuSe)", "Hf ends, before relaxing and in one cell of its face, in Hf, Hf at 0.4 Å, Hf at 2.4 Å, Hf at 2.8 Å"], "other_endings": [], "bonding": "shortest distance across 2.57 Å (Hf–Se, the film's atom first); contacts within 1.17 times their covalent radii and 0.7 Å of both atoms' shortest: Hf–Se 17.9 per nm² at 2.57–3.04 Å, Hf–Cu 15.7 per nm² at 2.66–3.35 Å, Hf–Nb 5.6 per nm² at 2.86–3.23 Å", "structure": {"cell_A": [[5.622, 7.951, 0.0], [-5.622, 7.951, 0.0], [0.0, 0.0, 48.0]], "symbols": "Se Cu Cu Nb Se Se Se Cu Cu Se Cu Nb Se Se Se Cu Cu Se Cu Nb Se Se Se Cu Cu Se Cu Nb Se Se Se Cu Cu Se Cu Nb Se Se Se Cu Cu Se Cu Nb Se Se Cu Se Se Cu Cu Nb Se Se Se Cu Cu Se Cu Nb Se Se Se Cu Cu Se Cu Nb Se Se Se Cu Cu Se Cu Nb Se Se Se Cu Cu Se Cu Nb Se Se Se Cu Cu Se Cu Nb Se Se Cu Se Hf Hf Hf Hf Hf Hf Hf Hf Hf Hf Hf Hf Hf Hf Hf Hf Hf Hf Hf Hf Hf Hf Hf Hf Hf Hf Hf Hf Hf Hf Hf Hf Hf Hf Hf Hf Hf Hf Hf Hf Hf Hf Hf Hf Hf Hf Hf Hf Hf Hf", "substrate_atoms": 96, "positions_from_the_learned_potential_A": [[4.3, 8.19, 6.83], [-2.57, 10.07, 7.33], [0.01, 7.99, 8.85], [2.81, 7.94, 8.8], [1.38, 2.06, 8.94], [1.4, 6.0, 8.8], [-1.4, 11.93, 10.82], [2.76, 5.95, 10.8], [-2.77, 9.91, 10.86], [4.21, 7.91, 10.82], [0.0, 3.98, 12.81], [2.81, 3.98, 12.81], [1.4, 5.98, 12.81], [1.4, 1.98, 12.81], [-1.4, 7.95, 14.79], [-2.81, 9.94, 14.8], [2.81, 5.96, 14.8], [-1.4, 11.93, 14.81], [0.0, 0.0, 16.79], [-2.81, 7.95, 16.79], [1.4, 2.0, 16.79], [1.4, 5.95, 16.79], [-1.4, 11.93, 18.76], [2.81, 5.96, 18.78], [-2.81, 9.94, 18.78], [-1.4, 7.95, 18.79], [-0.0, 3.98, 20.76], [2.81, 3.98, 20.76], [1.4, 5.98, 20.76], [-4.23, 9.93, 20.76], [-1.4, 7.95, 22.74], [-2.81, 9.94, 22.75], [2.81, 5.96, 22.75], [-1.4, 11.93, 22.76], [0.0, 0.0, 24.74], [-2.81, 7.95, 24.74], [1.4, 2.0, 24.74], [1.4, 5.95, 24.74], [-1.31, 11.9, 27.0], [2.95, 5.87, 26.61], [-2.71, 10.03, 26.65], [-1.39, 7.95, 26.76], [-0.3, 4.39, 28.91], [2.91, 4.44, 29.13], [1.15, 6.08, 28.27], [-3.33, 9.76, 29.32], [2.49, 7.56, 29.81], [-0.92, 14.41, 29.47], [-1.33, 8.19, 6.83], [3.05, 10.07, 7.33], [0.01, 0.03, 8.85], [-2.81, 7.94, 8.8], [1.38, 10.01, 8.94], [-4.23, 6.0, 8.8], [-1.4, 3.98, 10.82], [-2.86, 5.95, 10.8], [2.85, 9.91, 10.86], [-1.41, 7.91, 10.82], [-0.0, 11.93, 12.81], [-2.81, 3.98, 12.81], [-4.23, 5.98, 12.81], [1.4, 9.93, 12.81], [4.23, 7.95, 14.79], [2.81, 9.94, 14.8], [-2.81, 5.96, 14.8], [-1.4, 3.98, 14.81], [0.0, 7.95, 16.79], [2.81, 7.95, 16.79], [1.4, 9.95, 16.79], [1.4, 13.9, 16.79], [-1.4, 3.98, 18.76], [-2.81, 5.96, 18.78], [2.81, 9.94, 18.78], [4.23, 7.95, 18.79], [0.0, 11.93, 20.76], [2.81, 11.93, 20.76], [-4.23, 5.98, 20.76], [1.4, 9.93, 20.76], [4.23, 7.95, 22.74], [2.81, 9.94, 22.75], [-2.81, 5.96, 22.75], [-1.4, 3.98, 22.76], [0.0, 7.95, 24.74], [2.81, 7.95, 24.74], [1.4, 9.95, 24.74], [1.4, 13.9, 24.74], [-1.51, 4.07, 26.8], [-2.86, 6.0, 26.79], [2.94, 10.0, 26.56], [4.28, 7.97, 26.68], [-0.24, 11.12, 29.05], [2.61, 11.58, 28.79], [-3.24, 6.15, 29.47], [1.38, 9.41, 28.36], [-0.98, 8.57, 29.22], [-0.99, 2.16, 29.59], [3.05, 4.32, 41.17], [-0.03, 4.32, 40.8], [1.82, 5.92, 38.89], [-1.21, 5.91, 38.42], [0.56, 4.32, 36.39], [3.16, 5.91, 35.99], [-0.73, 5.86, 33.86], [1.91, 4.31, 33.71], [3.49, 5.84, 31.75], [0.55, 6.18, 30.95], [3.05, 7.5, 41.17], [-0.03, 7.5, 40.8], [1.82, 9.1, 38.89], [-1.21, 9.09, 38.42], [0.56, 7.5, 36.39], [3.16, 9.09, 35.99], [-0.72, 9.07, 33.93], [1.83, 7.58, 33.57], [3.65, 9.1, 31.76], [0.76, 9.43, 31.02], [3.05, 10.68, 41.17], [-0.03, 10.68, 40.8], [1.82, 12.28, 38.89], [-1.21, 12.27, 38.42], [0.56, 10.68, 36.39], [-2.46, 4.32, 35.99], [-0.67, 12.24, 33.97], [1.9, 10.81, 33.5], [-1.95, 4.35, 31.38], [0.59, 12.66, 31.06], [-2.57, 5.91, 41.17], [-0.03, 13.86, 40.8], [-3.8, 7.51, 38.89], [4.42, 7.5, 38.42], [0.56, 13.86, 36.39], [-2.46, 7.5, 35.99], [4.91, 7.46, 33.95], [-3.74, 6.0, 33.53], [-1.97, 7.53, 31.5], [-4.93, 7.99, 30.96], [-2.57, 9.09, 41.17], [-0.03, 1.14, 40.8], [1.82, 2.74, 38.89], [-1.21, 2.73, 38.42], [0.56, 1.14, 36.39], [-2.46, 10.68, 35.99], [-0.7, 2.74, 33.96], [-3.74, 9.15, 33.52], [-1.84, 10.69, 31.5], [0.84, 3.21, 31.24]], "relaxed_positions_A": [[4.3, 8.19, 6.83], [-2.57, 10.07, 7.33], [0.01, 7.99, 8.85], [2.81, 7.94, 8.8], [1.38, 2.06, 8.94], [1.4, 6.0, 8.8], [-1.4, 11.93, 10.82], [2.76, 5.95, 10.8], [-2.77, 9.91, 10.86], [4.21, 7.91, 10.82], [0.0, 3.98, 12.81], [2.81, 3.98, 12.81], [1.4, 5.98, 12.81], [1.4, 1.98, 12.81], [-1.4, 7.95, 14.79], [-2.81, 9.94, 14.8], [2.81, 5.96, 14.8], [-1.4, 11.93, 14.81], [0.0, 0.0, 16.79], [-2.81, 7.95, 16.79], [1.4, 2.0, 16.79], [1.4, 5.95, 16.79], [-1.4, 11.93, 18.76], [2.81, 5.96, 18.78], [-2.81, 9.94, 18.78], [-1.4, 7.95, 18.79], [0.0, 3.98, 20.76], [2.81, 3.98, 20.76], [1.4, 5.98, 20.76], [-4.23, 9.93, 20.76], [-1.4, 7.95, 22.74], [-2.81, 9.94, 22.75], [2.81, 5.96, 22.75], [-1.4, 11.93, 22.76], [0.0, 0.0, 24.74], [-2.81, 7.95, 24.74], [1.4, 2.0, 24.74], [1.4, 5.95, 24.74], [-1.28, 11.92, 27.02], [2.96, 5.88, 26.63], [-2.53, 10.07, 26.43], [-1.39, 7.94, 26.76], [-0.39, 4.47, 28.98], [2.92, 4.47, 29.28], [1.15, 6.08, 28.3], [-3.31, 9.8, 29.39], [2.47, 7.6, 29.82], [-0.93, 14.42, 29.54], [-1.33, 8.19, 6.83], [3.05, 10.07, 7.33], [0.01, 0.03, 8.85], [-2.81, 7.94, 8.8], [1.38, 10.01, 8.94], [-4.23, 6.0, 8.8], [-1.4, 3.98, 10.82], [-2.86, 5.95, 10.8], [2.85, 9.91, 10.86], [-1.41, 7.91, 10.82], [0.0, 11.93, 12.81], [-2.81, 3.98, 12.81], [-4.23, 5.98, 12.81], [1.4, 9.93, 12.81], [4.23, 7.95, 14.79], [2.81, 9.94, 14.8], [-2.81, 5.96, 14.8], [-1.4, 3.98, 14.81], [0.0, 7.95, 16.79], [2.81, 7.95, 16.79], [1.4, 9.95, 16.79], [1.4, 13.9, 16.79], [-1.4, 3.98, 18.76], [-2.81, 5.96, 18.78], [2.81, 9.94, 18.78], [4.23, 7.95, 18.79], [0.0, 11.93, 20.76], [2.81, 11.93, 20.76], [-4.23, 5.98, 20.76], [1.4, 9.93, 20.76], [4.23, 7.95, 22.74], [2.81, 9.94, 22.75], [-2.81, 5.96, 22.75], [-1.4, 3.98, 22.76], [0.0, 7.95, 24.74], [2.81, 7.95, 24.74], [1.4, 9.95, 24.74], [1.4, 13.9, 24.74], [-1.5, 4.05, 26.84], [-2.8, 5.98, 26.71], [2.92, 9.99, 26.59], [4.28, 7.98, 26.68], [-0.28, 11.11, 29.1], [2.56, 11.65, 28.86], [-3.24, 6.16, 29.59], [1.38, 9.42, 28.45], [-1.06, 8.61, 29.27], [-0.96, 2.16, 29.61], [3.07, 4.36, 41.24], [-0.01, 4.36, 40.87], [1.84, 5.96, 38.97], [-1.19, 5.95, 38.5], [0.58, 4.37, 36.47], [3.18, 5.96, 36.06], [-0.71, 5.9, 33.95], [1.93, 4.31, 33.8], [3.45, 5.89, 31.84], [0.53, 6.2, 30.98], [3.07, 7.54, 41.24], [-0.01, 7.55, 40.87], [1.84, 9.14, 38.97], [-1.19, 9.14, 38.5], [0.58, 7.55, 36.47], [3.18, 9.14, 36.06], [-0.72, 9.12, 34.0], [1.86, 7.63, 33.67], [3.64, 9.14, 31.76], [0.71, 9.41, 31.11], [3.07, 10.72, 41.24], [-0.01, 10.73, 40.87], [1.84, 12.32, 38.97], [-1.19, 12.32, 38.5], [0.58, 10.73, 36.47], [-2.44, 4.37, 36.06], [-0.66, 12.29, 34.06], [1.89, 10.84, 33.58], [-1.97, 4.34, 31.43], [0.55, 12.68, 31.17], [-2.55, 5.95, 41.24], [-0.01, 13.91, 40.87], [-3.78, 7.55, 38.97], [4.44, 7.54, 38.5], [0.58, 13.91, 36.47], [-2.44, 7.55, 36.06], [4.92, 7.5, 34.02], [-3.73, 6.03, 33.64], [-1.97, 7.58, 31.56], [-4.91, 8.02, 31.06], [-2.55, 9.13, 41.24], [-0.01, 1.18, 40.87], [1.84, 2.78, 38.97], [-1.19, 2.77, 38.5], [0.58, 1.19, 36.47], [-2.44, 10.73, 36.06], [-0.71, 2.8, 34.0], [-3.76, 9.19, 33.62], [-1.86, 10.73, 31.63], [0.84, 3.29, 31.31]], "largest_force_eV_per_A": 0.056}, "notes_on_the_results": {"warnings": ["Cu₃NbSe₄'s bare levels, and so the dipole, are those of its partly filled plane, and may be far from a real surface's. So may the line-up, where the crystals hardly bond.", "The joined cell has rearranged, moving an atom of Cu in Cu₃NbSe₄ by 3.5 Å, and another search could end elsewhere.", "The crystals have begun to react or mix, and the values include that. These atoms have lost at least half of their shortest bonds to their own crystal, and are bonded to the other: 1 Cu of Cu₃NbSe₄ (from Se to Hf) and 1 Se of Cu₃NbSe₄ (from Cu to Hf).", "Alone, the slab of Cu₃NbSe₄ has rearranged, moving an atom of Cu by 4.0 Å. Its bare levels are that slab's, and the work is measured against it."]}, "run_times": ["structure search with the learned potential PET-MAD and D3 (146 atoms): 443 s on 16 vCPUs (AMD EPYC).", "r²SCAN+rVV10 potentials and edges of a bulk crystal in our DFT code (8 atoms): 6 s on 16 vCPUs (AMD EPYC).", "HSE06 band edges of a bulk crystal in our DFT code (8 atoms): 23 s on 16 vCPUs (AMD EPYC).", "r²SCAN+rVV10 relaxation of a slab in our DFT code, 3 runs (50 to 146 atoms): 48 to 557 s each on 16 vCPUs (AMD EPYC, Intel Xeon).", "r²SCAN+rVV10 single point of a slab in our DFT code (146 atoms): 374 s on 60 vCPUs (Intel Xeon).", "r²SCAN+rVV10 single point of a slab in our DFT code, 2 runs (50 to 96 atoms): 35 to 278 s each on 16 vCPUs (AMD EPYC)."]}